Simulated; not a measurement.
{"property": "segregation of a dopant, solute or vacancy to a planar fault", "host": "BP", "host_structure": "zinc-blende", "fault": "coherent twin boundary on (1 1 1)", "guest": "interstitial Li, at a charge of +1", "series": ["Interstitials at the coherent twin boundary on (1 1 1) in zinc-blende BP"], "definition": "A segregation energy is that of the cell with the guest at a site, less that with it at the reference, 8.2 Å from the fault's middle. A negative one means that the fault binds the guest. The twin is a rotated one, which keeps the crystal's polarity. The cell has a uniform background of opposite charge, and no free carriers. The record is for this charge alone, which needn't be the stable one. The fault is polar: in r²SCAN an electron's potential energy steps by −0.045 eV across it, as the height rises towards the cation face. So a positive guest lies 0.045 eV higher anywhere above the fault, until free carriers screen the step. Its energies are shifted to count from the crystal on the other side, with the repeated cell's own field taken out. Every method takes r²SCAN's step, so they agree more than they otherwise would. ", "method": "r²SCAN in VASP 6.6.1, with plane waves and PAW, in a fixed periodic cell of 336 sites, in which the faults lie 18 Å apart and the guest 11.1 Å from its images. The learned potential PET-MAD, which knows no charge, relaxed 35 starts, in the empty spheres and bonds near the fault and far from it. r²SCAN relaxed every atom from 20 starts, among them the potential's lowest forms, shaken and without symmetry. It took the PAW files P, B and Li_sv, and our own optimiser moved the atoms. Any Bader charges are critic2's, on VASP's grid, and any moments are within the PAW spheres. The plane waves had a cutoff of 520 eV, with Gaussian smearing of 0.01 eV, and energies are taken to zero width. The k-mesh was 2×2×1, shifted off Γ. Each final structure was run with and without spin, unless it had closed shells and a gap of over 0.4 eV, and the lower state kept. HSE06 and PBEsol repeated the main sites as single points on r²SCAN's structures, at 520 and 520 eV. The structures were scaled by 0.998 for PBEsol, which brings the pure host to that functional's own volume. HSE06 began from r²SCAN's spin, at the one k-point (¼, ¼, ¼) and with a coarser grid for the orbitals, and its energies add r²SCAN's change from those to its own mesh and grid. There is no spin–orbit coupling, and no vibration or temperature. Neighbours are listed out to 2.39 Å, or to 1.22 times the nearest one's distance if that is more. The clean fault's and the perfect crystal's values are from smaller cells, with their own meshes and cutoffs. VASP's warning BRMIX is harmless where it comes from starting a charged cell with neutral atoms' densities.", "known_errors": "No segregation energy has been checked against a measurement. Wider or longer cells moved ten guests' energies by 0.003 eV (3%) on average, and at most by 0.019. A search with about three times the starts, and harder shakes, changed one of 32 cases drawn at random by over 0.01 eV: an interstitial H, by 0.08. None of those guests had a lone pair. Any checks and tests that are quoted were made in another program, our DFT code, on like cells. On 33 cases in semiconductors, the two programs' segregation energies differed on average by 0.005 eV (2%) in r²SCAN and 0.004 (2%) in HSE06, and at most by 0.04 of 1.5 eV.", "segregation_energy_on_the_lowest_site_found_in_the_fault's_own_layers_eV": {"r2SCAN": -0.001, "HSE06": 0.014, "PBEsol": -0.002}, "agreement": "A method is within 0.01 of zero, so the sign is unsure. They span 0.016, or 282% of their mean size.", "sites": [{"height_ang": -0.15, "segregation_energy_eV": {"r2SCAN": -0.001, "HSE06": 0.014, "PBEsol": -0.002}, "r2SCAN": {"neighbours_ang": "3 B at 2.080, 3 P at 2.248, 3 P at 2.422", "gap_on_a_mesh_that_misses_the_band_edges_eV": 1.35}}, {"height_ang": -2.29, "segregation_energy_eV": {"r2SCAN": 0.855}, "r2SCAN": {"neighbours_ang": "3 P at 2.075, 1 P at 2.080, 6 B at 2.289", "bader_charge_e": 0.8, "gap_on_a_mesh_that_misses_the_band_edges_eV": 1.34}}, {"height_ang": 2.3, "segregation_energy_eV": {"r2SCAN": 0.042}, "r2SCAN": {"neighbours_ang": "3 B at 2.014, 1 B at 2.022, 6 P at 2.323", "gap_on_a_mesh_that_misses_the_band_edges_eV": 1.32}}, {"height_ang": -2.95, "segregation_energy_eV": {"r2SCAN": 0.005}, "r2SCAN": {"neighbours_ang": "4 B at 2.017, 6 P at 2.322", "bader_charge_e": 0.8, "gap_on_a_mesh_that_misses_the_band_edges_eV": 1.33}}, {"height_ang": 2.95, "segregation_energy_eV": {"r2SCAN": 0.889}, "r2SCAN": {"neighbours_ang": "4 P at 2.077, 3 B at 2.282, 3 B at 2.296", "gap_on_a_mesh_that_misses_the_band_edges_eV": 1.33}}, {"height_ang": 4.91, "segregation_energy_eV": {"r2SCAN": 0.046}, "r2SCAN": {"neighbours_ang": "3 B at 2.014, 1 B at 2.024, 3 P at 2.319, 3 P at 2.325", "gap_on_a_mesh_that_misses_the_band_edges_eV": 1.31}}, {"height_ang": -4.93, "segregation_energy_eV": {"r2SCAN": 0.853}, "r2SCAN": {"neighbours_ang": "1 P at 2.069, 3 P at 2.079, 3 B at 2.281, 3 B at 2.298", "gap_on_a_mesh_that_misses_the_band_edges_eV": 1.32}}, {"height_ang": -7.55, "segregation_energy_eV": {"r2SCAN": 0.854}, "r2SCAN": {"neighbours_ang": "1 P at 2.070, 3 P at 2.078, 3 B at 2.282, 3 B at 2.297", "gap_on_a_mesh_that_misses_the_band_edges_eV": 1.31}}, {"height_ang": -8.18, "role": "the reference", "stands_at_eV": 0.0, "r2SCAN": {"neighbours_ang": "4 B at 2.016, 3 P at 2.318, 3 P at 2.326", "gap_on_a_mesh_that_misses_the_band_edges_eV": 1.3}}], "clean_fault_r2SCAN": {"energy_mJ_per_m2": 18.8, "expansion_along_the_normal_ang": 0.023, "volume_for_each_site_ang3": 11.65}, "perfect_crystal_r2SCAN": {"space_group": "F-43m (216)", "unstrained_cell_to_which_the_indices_refer": {"a_ang": 4.532, "b_ang": 4.532, "c_ang": 4.532, "alpha": 90.0, "beta": 90.0, "gamma": 90.0}, "bulk_modulus_at_fixed_shape_and_sites_GPa": 170, "unstrained_gap_on_its_own_denser_mesh_eV": 1.44}, "structures_r2SCAN": {"about": "The atoms are those nearest the guest, in Å from it, with z along the fault's normal.", "cell_ang": [[9.614, -5.551, 0.0], [0.0, 11.101, 0.0], [0.0, 0.0, 36.678]], "at_a_height_of_-0.15_ang": ["Li 0.000 0.000 0.000", "B -1.640 0.946 -0.859", "B 0.001 -1.895 -0.859", "B 1.642 0.947 -0.859", "P -1.657 0.957 1.178", "P 0.001 -1.915 1.178", "P 1.659 0.957 1.178", "P 0.001 1.882 -1.524", "P -1.630 -0.942 -1.524", "P 1.632 -0.942 -1.524", "B -1.609 -0.930 1.807", "B 0.001 1.858 1.807", "B 1.611 -0.930 1.807"], "at_the_reference": ["Li 0.000 0.000 0.000", "B 0.000 0.000 2.013", "B -1.644 0.950 -0.679", "B 0.000 -1.899 -0.679", "B 1.645 0.950 -0.679", "P -1.641 0.947 1.335", "P 1.642 0.947 1.335", "P 0.000 -1.896 1.335", "P -1.640 -0.947 -1.351", "P 1.640 -0.947 -1.351", "P 0.000 1.894 -1.351"]}, "run_times": ["r²SCAN relaxation of the perfect crystal, in VASP (2 atoms): 55 s on 16 vCPUs (Intel Xeon).", "r²SCAN relaxation of a fault, with single points of it and of the perfect crystal, in VASP, 2 runs (28 to 52 atoms): 239 to 686 s each on 32 vCPUs (AMD EPYC, Intel Xeon).", "a search of a guest's sites and forms on the learned potential PET-MAD (336 atoms): 360 s on 16 vCPUs (AMD EPYC).", "r²SCAN runs of the wide cell without a guest, in VASP, 2 runs (336 atoms): 1,632 to 25,003 s each on 32 vCPUs (AMD EPYC).", "r²SCAN relaxation and single point of a guest at one site, in VASP, 20 runs (337 atoms): 6,001 to 13,008 s each on 32 vCPUs (AMD EPYC, Intel Xeon).", "HSE06 single points on r²SCAN's structures, in VASP, 2 runs (337 atoms): 3,490 to 4,515 s each on 32 vCPUs (AMD EPYC, Intel Xeon).", "PBEsol search for the perfect crystal's volume, in VASP (2 atoms): 14 s on 16 vCPUs (AMD EPYC).", "PBEsol single points on r²SCAN's structures, in VASP, 2 runs (337 atoms): 1,253 to 1,437 s each on 32 vCPUs (AMD EPYC, Intel Xeon)."]}